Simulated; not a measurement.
{"formula": "Cs6OTe2", "space_group": "Fm-3m", "property": "orbital make-up of the electronic states", "method": {"name": "r²SCAN+rVV10, with Löwdin's projections of the states", "program": "our DFT code", "known_error": "In our tests on 61 crystals, our DFT code and VASP agreed within 0.05 eV on a centre and 1 point on a share nine times in ten, but another choice of orbitals often changes a share by 10 to 60% of itself, and typically moves a centre by 0.1 eV, or by 0.3 for an early metal's d and 0.7 for a metal's p."}, "notes": ["Our DFT code projects the states on free atoms' orbitals, made orthogonal by Löwdin's method, and our own script averages over energy, so counts and shares are approximate.", "A shell's centre is the mean energy of the middle 80% of its filled states, over all its element's atoms, and its marks are the means around their 10% and 90% points. Its count includes its share of the bonds, so a formally empty shell has one too.", "What a shell has below the lowest energy that is counted, as in the 2s bands of N, O and F, is left out, so its count can be short.", "Energies are from the valence-band top, and states are counted down to −12 eV, or −17 for Cs 5p and Te 5s. A shell may have gaps between its marks, so its centre is a mean and needn't be a level. Weight in a distant band can pull a mark far out, and the centre too.", "The shares of the highest filled and the lowest empty state are means over any states that are degenerate with them. Those within 0.3 eV can differ, since a flatter band nearby can outweigh that state.", "The empty d shell of Cs isn't projected on, so the other atoms' shares take in part of that weight.", "These states are calculated without spin–orbit coupling, which would split Cs 5p and Te 5p.", "The remaining notes are on the crystal's structure and ground state.", "The gap in r²SCAN+rVV10 is typically 20 to 30% too narrow, by our tests.", "With spin–orbit coupling a gap in r²SCAN+rVV10 is usually too narrow, so it needn't be nearer the real one than the gap without."], "caution": "Some of these results are doubtful; see the notes after them.", "values": {"filled_shells": {"Cs 5p": {"electrons_per_atom": 5.9, "centre_eV": -8.68, "lower_mark_eV": -9.4, "upper_mark_eV": -8.2}, "O 2p": {"electrons_per_atom": 5.4, "centre_eV": -0.62, "lower_mark_eV": -1.6, "upper_mark_eV": -0.5}, "Te 5s": {"electrons_per_atom": 1.8, "centre_eV": -8.92, "lower_mark_eV": -9.7, "upper_mark_eV": -8.2}, "Te 5p": {"electrons_per_atom": 5.3, "centre_eV": -0.47, "lower_mark_eV": -0.8, "upper_mark_eV": -0.2}}, "shares_within_0.3_eV_of_the_valence_band_top_percent": {"Te 5p": 91, "O 2p": 2, "the rest": 8}, "shares_within_0.3_eV_of_the_conduction_band_bottom_percent": {"Te 5s": 7, "O 2p": 2, "Te 5p": 1, "the rest": 90}, "shares_of_the_highest_filled_state_percent": {"Te 5p": 95, "O 2p": 1, "the rest": 4}, "shares_of_the_lowest_empty_state_percent": {"Te 5s": 9, "the rest": 91}}, "structure": {"cell": {"a": 11.398}, "sites": [["Cs", "24e", 0.2432, 0, 0], ["O", "4a", 0, 0, 0], ["Te", "8c", 0.25, 0.25, 0.25]], "relaxed_in": "r²SCAN+rVV10", "starting_structure": "a guess, made by putting other elements into another crystal's structure, and relaxing or resizing it with learned potentials"}, "ground_state": {"method": "r²SCAN+rVV10", "program": "our DFT code", "energy_above_hull_meV_per_atom": 0, "magnetic_order": "none"}, "notes_on_the_results": {"notes": ["The highest energy at which Cs 5p holds most of the states is −8.13 eV, and the next band begins 7.05 eV above that.", "The rest of the states lies in shells that aren't named, such as most elements' outer s, or in no orbital, as between the atoms. At the conduction-band bottom it is so large that the named shells are a poor description. Most metals' empty p shells aren't projected on, so their neighbours' counts and shares take in part of that weight."]}, "run_times": {"this_property": ["Our DFT code, r²SCAN+rVV10 single point with density of states (9 atoms, 4×4×4 k-mesh, 9×9×9 k-mesh for the density of states): 12 s on 16 vCPUs (Intel Xeon)."]}}